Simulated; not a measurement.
{"formula": "Fr3YF7", "space_group": "Cm", "property": "magnetic ground state among collinear orders", "method": {"name": "r²SCAN", "program": "dft", "known_error": "On insulators without a U in our tests, it told rightly whether a magnet has a net moment or is an antiferromagnet in 124 of 135, missed measured ordered moments by 0.4 μB on average, and gave an order to 9 of 22 that really have none."}, "notes": ["The moments are spins alone, and a site's is that within a sphere whose radius is about 0.4 of its atom's shortest bond.", "A label such as F4 counts that element's sites, in the structure's order.", "The values with spin–orbit coupling rest on a further run, with no atom moved and the spins started along c. All the others leave it out.", "Nearly all the compounds of Fr from which the hull is built are copies of like elements' compounds, so a missing competing phase is likelier than usual.", "Where the moments lie on non-metals, the gap in r²SCAN can be far narrower than a hybrid functional's."], "caution": "Some of these results are doubtful; see the notes after them.", "values": {"magnetic_order": "ferromagnetic", "kind_of_order_is_decided_in_this_method": false, "net_moment_μB_per_formula_unit": 1.0, "magnetisation_T": 0.044, "site_moments_μB": {"F4": 0.47}, "with_spin_orbit": {"sizes_of_spin_moments_μB": {"F": {"from": 0.0, "to": 0.47}}, "net_spin_moment_μB_per_formula_unit": 0.99}, "without_it_on_the_same_k_points": {"sizes_of_spin_moments_μB": {"F": {"from": 0.0, "to": 0.47}}, "net_spin_moment_μB_per_formula_unit": 1.0}}, "structure": {"cell": {"a": 10.014, "b": 10.358, "c": 6.847, "beta": 132.32}, "sites": [["Fr", "2a", 0, 0, 0], ["Fr", "4b", 0.028, 0.2619, 0.5275], ["Y", "2a", 0.4752, 0, -0.0258], ["F", "2a", 0.2118, 0, 0.5779], ["F", "2a", 0.3574, 0, 0.1485], ["F", "2a", 0.6405, 0, 0.8749], ["F", "4b", 0.2258, 0.4063, 0.387], ["F", "4b", 0.4412, 0.2101, 0.9162]], "relaxed_in": "r²SCAN", "starting_structure": "a guess, made by putting other elements into another crystal's structure, with its cell estimated from like compounds, by learned potentials and a fit to DFT's volumes"}, "ground_state": {"method": "r²SCAN", "program": "dft", "energy_above_hull_meV_per_atom": 19}, "notes_on_the_results": {"notes": ["The lowest orders that were compared lie within 1 meV per magnetic atom of each other, so in this method the crystal would order only below about 10 K, if at all, unless other pairs of spins couple more strongly.", "The magnetic order is undecided, since the lowest states are too close to rank with confidence. One of them has opposed spins and no net moment, and the values are for another.", "This is the lowest state found from 12 collinear starts. With the full k-points, and relaxed only where that promised a gain, the best other state, in which the share of F4–F4 pairs that are opposed is none at 5.96 Å, all at 6.02 Å and all at 6.85 Å, lies within 0.1 meV per magnetic atom of it. The gap depends on the order: in r²SCAN and on the same k-points, another state, with opposed spins and no net moment, has a gap that is 0.06 eV wider. The atoms that count as magnetic here are 2/7 of the F."]}}